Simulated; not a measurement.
{"material": "R-3c Al₂O₃(0001) on P-3m1 HfS₂(0001)", "family": "junctions of semiconductors and insulators", "design": {"substrate": "HfS2", "film": "Al2O3", "fit": 1}, "method": "One abrupt interface between two stoichiometric slabs in vacuum, at 0 K, with the film strained to the substrate. Indices are on the axes of each space group's standard setting. Each crystal was relaxed beforehand in r²SCAN+rVV10 in VASP. The learned potential PET-MAD ranked its faces and endings, and with D3 chose the arrangement, and but for magnetic metals and some other magnets set the film's thinning and inner displacements and each slab's far face, which DFT holds as they are. r²SCAN+rVV10 in our DFT code (PAW, 480 eV, dipole correction) relaxed up to 6 Å on each side of the interface, and the same atoms of each slab alone, for up to three pairs of endings. The values are those of the pair with the highest work of separation less the cost of its two cuts, which is the potential's less what the bare slabs gain in DFT. Band edges are those of the unstrained bulk crystals in HSE06, plus any spin–orbit shift from r²SCAN in VASP, lined up by the atoms' potentials in each slab's middle, and followed to the interface along any field there.", "check_against_measurements": {"summary": "The valence offsets were compared with published measurements on 103 pairs, whatever face was measured, and the conduction offsets on 40, many of them derived from measured gaps. They were 0.91 and 0.93 eV off (root mean square). Half of the valence offsets were within 0.38 eV, but 19 missed by over 1 eV, and the worst by 3.9 eV. Sorted afterwards, those with a face that is said to be made neutral by a partly filled plane, or with a warning of a field, did no better than predicting no change, and those with a gap of over 6 eV were about 1.2 eV off. The work and the dipole are unchecked. About a fifth of the library was added after this comparison: most of its magnets, ordered alloys and semimetals, every crystal of over 24 atoms, and those with Pr, Nd or a noble gas.", "properties": {"valence offset": {"bar": "missed, with a mean error in a change of 0.92 eV, against a bar of 0.35 and 1.76 for predicting no change", "least_change_taken_as_resolved": "0.95 eV"}, "conduction offset": {"bar": "missed, with a mean error in a change of 0.70 eV, against a bar of 0.35 and 1.42 for predicting no change", "least_change_taken_as_resolved": "0.95 eV"}}}, "known_limit": "Our DFT code often warns that a k-mesh, which is shifted off Γ, lacks the crystal's symmetry. For 107 bulk crystals with that warning, the HSE06 gaps were within 0.1 eV of VASP's. Its effect on the slabs is untested.", "warnings": ["Nothing tests how far the two crystals would react in time, or whether this interface could be grown. Other faces, endings or oxygen contents can give very different values."], "caution": "Some of these results are doubtful; see the notes after them.", "substrate": {"formula": "HfS2", "space_group": "P-3m1", "lattice_lengths_A": [3.63, 3.63, 5.885], "face": "(0001)", "cells_in_the_ending": 1, "outer_planes_before_relaxing": "S, Hf at 1.4 Å, S at 2.9 Å", "on_the_relaxed_bare_face": "each element's outermost atom lies at a depth of 0.0 Å for S and 1.4 Å for Hf", "hse06_gap_eV": 1.85, "r2scan_rvv10_gap_without_spin_orbit_coupling_eV": 1.33, "spin_orbit_coupling_included": true, "bare_ionisation_energy_eV": 6.81, "bare_electron_affinity_eV": 4.96}, "film": {"formula": "Al2O3", "space_group": "R-3c", "lattice_lengths_A": [4.749, 4.749, 12.952], "face": "(0001)", "cells_in_the_ending": 1, "outer_planes_before_relaxing": "Al, O₃ at 0.8 Å, Al at 1.7 Å, Al at 2.2 Å", "on_the_relaxed_bare_face": "each element's outermost atom lies at a depth of 0.0 Å for Al and 0.1 Å for O", "note": "The lattice lengths are the unstrained crystal's, and the bare levels the strained film's.", "hse06_gap_eV": 8.2, "r2scan_rvv10_gap_without_spin_orbit_coupling_eV": 7.18, "spin_orbit_coupling_included": false, "bare_ionisation_energy_eV": 7.82, "bare_electron_affinity_eV": -0.38}, "fit": "4 cells of Al₂O₃(0001) on 7 of HfS₂(0001), with [1-210] along [5-4-10], in 79.9 Å² and 244 atoms; the film is strained by +1.1% and +1.1% in the plane and −0.4% along its normal", "values": {"valence_offset_eV": -0.64, "conduction_offset_eV": 5.71, "work_of_separation_J_per_m2": 0.42, "shortest_distance_across_A": 2.64, "interface_dipole_eV": 0.37, "alignment": "straddling (type I), with the lower conduction edge in HfS₂ and the higher valence edge in HfS₂"}, "standard_errors": {}, "definitions": {"valence_offset_eV": "The film's valence edge less the substrate's.", "conduction_offset_eV": "The film's conduction edge less the substrate's.", "work_of_separation_J_per_m2": "The energy to part the interface into two relaxed slabs, with the film still strained.", "shortest_distance_across_A": "The shortest distance between an atom of the substrate and one of the film.", "interface_dipole_eV": "How far joining raises the film's levels against the substrate's, from where a common vacuum level puts them."}, "search": ["the learned potential PET-MAD, with D3's dispersion, relaxed 32 placings, and has a work of separation of 0.66 J/m² for this one", "HfS₂ ends, before relaxing and in one cell of its face, in S, Hf at 1.4 Å, S at 2.9 Å", "Al₂O₃ ends, before relaxing and in one cell of its face, in Al, O₃ at 0.8 Å, Al at 1.7 Å, Al at 2.2 Å"], "other_endings": [], "bonding": "shortest distance across 2.64 Å (Al–S, the film's atom first); contacts within 1.17 times their covalent radii and 0.7 Å of both atoms' shortest: Al–S 1.3 per nm² at 2.64 Å", "structure": {"cell_A": [[-1.815, 9.431, 0.0], [-7.26, -6.287, 0.0], [0.0, 0.0, 51.84]], "symbols": "S Hf S S Hf S S Hf S S Hf S S Hf S S Hf S S Hf S S Hf S S Hf S S Hf S S Hf S S Hf S S Hf S S Hf S S Hf S S Hf S S Hf S S Hf S S Hf S S Hf S S Hf S S Hf S S Hf S S Hf S S Hf S S Hf S S Hf S S Hf S Al O O O Al Al O O O Al Al O O O Al Al O O O Al Al O O O Al Al O O O Al Al O O O Al Al O O O Al Al O O O Al Al O O O Al Al O O O Al Al O O O Al Al O O O Al Al O O O Al Al O O O Al Al O O O Al Al O O O Al Al O O O Al Al O O O Al Al O O O Al Al O O O Al Al O O O Al Al O O O Al Al O O O Al Al O O O Al Al O O O Al Al O O O Al Al O O O Al Al O O O Al Al O O O Al Al O O O Al Al O O O Al", "substrate_atoms": 84, "positions_from_the_learned_potential_A": [[-3.63, -2.1, 6.63], [-5.45, -3.16, 8.06], [-5.45, -1.06, 9.5], [-3.63, -2.1, 12.51], [-5.44, -3.14, 13.94], [-5.44, -1.05, 15.38], [-3.63, -2.1, 18.39], [-5.44, -3.14, 19.83], [-5.44, -1.05, 21.26], [-3.66, -2.0, 24.29], [-5.45, -3.1, 25.72], [-5.51, -0.94, 27.17], [-5.45, 1.04, 6.63], [-7.27, -0.01, 8.06], [-7.26, 2.09, 9.5], [-5.44, 1.05, 12.51], [-7.26, 0.0, 13.94], [-7.26, 2.1, 15.38], [-5.44, 1.05, 18.39], [-7.26, 0.0, 19.83], [-7.26, 2.1, 21.26], [-5.4, 1.11, 24.28], [-7.3, 0.08, 25.62], [-7.26, 2.13, 27.11], [-1.82, 1.04, 6.63], [-3.64, -0.01, 8.06], [-3.63, 2.09, 9.5], [-1.81, 1.05, 12.51], [-3.63, 0.0, 13.94], [-3.63, 2.1, 15.38], [-1.81, 1.05, 18.39], [-3.63, 0.0, 19.83], [-3.63, 2.1, 21.26], [-1.83, 1.06, 24.28], [-3.63, 0.06, 25.74], [-3.56, 2.2, 27.17], [-3.63, 4.18, 6.63], [-5.45, 3.13, 8.06], [-5.45, 5.23, 9.5], [-3.63, 4.19, 12.51], [-5.44, 3.14, 13.94], [-5.44, 5.24, 15.38], [-3.63, 4.19, 18.39], [-5.44, 3.14, 19.83], [-5.44, 5.24, 21.26], [-3.65, 4.21, 24.22], [-5.46, 3.21, 25.71], [-5.43, 5.31, 27.11], [-7.26, 4.18, 6.63], [-1.82, 9.42, 8.06], [-7.26, -4.2, 9.5], [-7.26, 4.19, 12.51], [0.0, 0.0, 13.94], [-7.26, -4.19, 15.38], [-7.26, 4.19, 18.39], [0.0, 0.0, 19.83], [-7.26, -4.19, 21.26], [-7.26, 4.25, 24.27], [-7.24, -6.23, 25.71], [-7.28, -4.12, 27.11], [-7.26, -2.1, 6.63], [-1.82, 3.13, 8.06], [-1.82, 5.23, 9.5], [-7.26, -2.1, 12.51], [-1.81, 3.14, 13.94], [-1.81, 5.24, 15.38], [-7.26, -2.1, 18.39], [-1.81, 3.14, 19.83], [-1.81, 5.24, 21.26], [-7.22, -2.03, 24.22], [-1.78, 3.22, 25.62], [-1.81, 5.3, 27.06], [-1.82, 7.33, 6.63], [-3.64, 6.27, 8.06], [-1.82, -1.06, 9.5], [-1.81, 7.33, 12.51], [-3.63, 6.29, 13.94], [-1.81, -1.05, 15.38], [-1.81, 7.33, 18.39], [-3.63, 6.29, 19.83], [-1.81, -1.05, 21.26], [-1.84, 7.42, 24.22], [-3.63, 6.3, 25.62], [-1.82, -1.07, 27.17], [-2.73, 2.73, 45.21], [-1.12, 2.22, 45.05], [-3.98, 1.59, 45.05], [-2.18, -0.33, 45.04], [-0.91, 0.64, 44.18], [-4.54, 4.83, 43.91], [-7.04, -4.68, 42.91], [-2.45, 8.6, 42.91], [-2.32, 1.13, 42.91], [-2.73, 2.73, 42.04], [-0.91, 0.63, 41.58], [-3.84, 1.77, 40.75], [-3.01, 4.17, 40.75], [-1.34, 2.25, 40.75], [-3.64, 0.11, 39.92], [-2.73, 2.73, 39.42], [-2.53, 1.07, 38.6], [-4.26, 3.39, 38.6], [-2.3, 8.45, 38.6], [-0.91, 0.63, 37.77], [-7.26, -3.03, 37.28], [-2.02, -0.33, 36.45], [-1.19, 2.08, 36.45], [-8.6, 3.3, 36.45], [-2.73, 2.73, 35.62], [-0.91, 0.63, 35.13], [-1.62, 3.69, 34.3], [-2.45, 1.29, 34.3], [-4.12, 3.21, 34.3], [-3.64, 0.11, 33.45], [-2.73, 2.74, 32.96], [-1.13, 2.28, 32.15], [-3.92, 1.57, 32.14], [-2.23, -0.37, 32.15], [-0.92, 0.62, 31.14], [-7.3, -3.03, 30.86], [-7.06, -4.62, 30.03], [-2.37, 8.57, 30.03], [-2.37, 1.08, 30.0], [-2.77, 2.7, 29.6], [-7.27, 4.3, 45.21], [-5.66, 3.79, 45.05], [-8.52, 3.17, 45.05], [-6.72, 1.24, 45.04], [-5.45, 2.21, 44.18], [-7.27, -3.03, 43.91], [-4.32, 3.18, 42.91], [-5.17, 0.74, 42.91], [-6.86, 2.7, 42.91], [-7.26, 4.3, 42.04], [-5.45, 2.21, 41.58], [-8.37, 3.34, 40.75], [-5.73, -3.69, 40.75], [-5.88, 3.82, 40.75], [-8.17, 1.68, 39.92], [-7.27, 4.3, 39.42], [-7.06, 2.64, 38.6], [-6.99, -4.47, 38.6], [-5.02, 0.59, 38.6], [-5.45, 2.21, 37.77], [-4.54, 4.83, 37.28], [-6.56, 1.25, 36.45], [-5.73, 3.65, 36.45], [-4.06, 1.73, 36.45], [-7.27, 4.3, 35.62], [-5.45, 2.21, 35.13], [-6.16, 5.26, 34.3], [-6.99, 2.86, 34.3], [-6.84, -4.65, 34.3], [-8.17, 1.68, 33.44], [-7.27, 4.3, 32.99], [-5.67, 3.85, 32.14], [-8.45, 3.14, 32.15], [-6.77, 1.2, 32.14], [-5.44, 2.2, 31.14], [-4.52, 4.85, 30.85], [-4.34, 3.26, 30.02], [-5.11, 0.72, 30.0], [-6.9, 2.65, 30.03], [-7.26, 4.3, 29.87], [-6.36, -0.41, 45.21], [-4.75, -0.93, 45.05], [-7.61, -1.55, 45.05], [-5.81, -3.48, 45.04], [-4.54, -2.51, 44.18], [-8.17, 1.68, 43.91], [-3.41, -1.54, 42.91], [-6.08, 5.46, 42.91], [-5.95, -2.02, 42.91], [-6.36, -0.41, 42.04], [-4.54, -2.51, 41.58], [-7.47, -1.37, 40.75], [-6.64, 1.03, 40.75], [-4.97, -0.89, 40.75], [-7.27, -3.03, 39.92], [-6.36, -0.41, 39.42], [-6.16, -2.07, 38.6], [-7.89, 0.24, 38.6], [-5.93, 5.31, 38.6], [-4.54, -2.51, 37.77], [-3.64, 0.11, 37.28], [-5.65, -3.47, 36.45], [-4.82, -1.07, 36.45], [-4.97, 6.44, 36.45], [-6.36, -0.41, 35.62], [-4.54, -2.51, 35.13], [-5.25, 0.55, 34.3], [-6.08, -1.85, 34.3], [-7.75, 0.07, 34.3], [-7.27, -3.03, 33.44], [-6.36, -0.42, 32.96], [-4.75, -0.87, 32.15], [-7.57, -1.58, 32.13], [-5.86, -3.52, 32.15], [-4.55, -2.5, 31.14], [-3.64, 0.11, 30.86], [-3.43, -1.48, 30.01], [-6.02, 5.44, 30.03], [-6.01, -2.07, 30.03], [-6.31, -0.44, 29.6], [-3.64, 7.45, 45.21], [-2.03, 6.93, 45.05], [-4.89, 6.31, 45.05], [-3.09, 4.38, 45.04], [-1.82, 5.35, 44.18], [-3.64, 0.11, 43.91], [-7.95, 0.04, 42.91], [-1.54, 3.89, 42.91], [-3.23, 5.84, 42.91], [-3.64, 7.45, 42.04], [-1.82, 5.35, 41.58], [-4.74, 6.48, 40.75], [-2.1, -0.54, 40.75], [-2.25, 6.96, 40.75], [-4.54, 4.83, 39.92], [-3.64, 7.45, 39.42], [-3.43, 5.79, 38.6], [-3.36, -1.33, 38.6], [-1.39, 3.73, 38.6], [-1.82, 5.35, 37.77], [-8.17, 1.68, 37.28], [-2.93, 4.39, 36.45], [-2.1, 6.79, 36.45], [-7.69, -1.42, 36.45], [-3.64, 7.45, 35.62], [-1.82, 5.35, 35.13], [-2.53, 8.41, 34.3], [-3.36, 6.0, 34.3], [-3.21, -1.5, 34.3], [-4.54, 4.83, 33.44], [-3.63, 7.44, 32.96], [-2.02, 6.98, 32.13], [-4.83, 6.28, 32.15], [-3.14, 4.36, 32.13], [-1.82, 5.35, 31.09], [-8.16, 1.65, 30.85], [-7.92, 0.08, 29.97], [-1.52, 3.83, 29.97], [-3.28, 5.85, 29.97], [-3.64, 7.5, 29.59]], "relaxed_positions_A": [[-3.63, -2.1, 6.63], [-5.45, -3.16, 8.06], [-5.45, -1.06, 9.5], [-3.63, -2.1, 12.51], [-5.44, -3.14, 13.94], [-5.44, -1.05, 15.38], [-3.63, -2.1, 18.39], [-5.44, -3.14, 19.83], [-5.44, -1.05, 21.26], [-3.66, -2.02, 24.29], [-5.45, -3.12, 25.75], [-5.49, -0.96, 27.16], [-5.45, 1.04, 6.63], [-7.27, -0.01, 8.06], [-7.26, 2.09, 9.5], [-5.44, 1.05, 12.51], [-7.26, 0.0, 13.94], [-7.26, 2.1, 15.38], [-5.44, 1.05, 18.39], [-7.26, 0.0, 19.83], [-7.26, 2.1, 21.26], [-5.41, 1.11, 24.29], [-7.29, 0.07, 25.64], [-7.26, 2.12, 27.14], [-1.82, 1.04, 6.63], [-3.64, -0.01, 8.06], [-3.63, 2.09, 9.5], [-1.81, 1.05, 12.51], [-3.63, 0.0, 13.94], [-3.63, 2.1, 15.38], [-1.81, 1.05, 18.39], [-3.63, 0.0, 19.83], [-3.63, 2.1, 21.26], [-1.82, 1.05, 24.29], [-3.63, 0.05, 25.73], [-3.58, 2.17, 27.16], [-3.63, 4.18, 6.63], [-5.45, 3.13, 8.06], [-5.45, 5.23, 9.5], [-3.63, 4.19, 12.51], [-5.44, 3.14, 13.94], [-5.44, 5.24, 15.38], [-3.63, 4.19, 18.39], [-5.44, 3.14, 19.83], [-5.44, 5.24, 21.26], [-3.65, 4.2, 24.23], [-5.46, 3.2, 25.75], [-5.42, 5.29, 27.14], [-7.26, 4.18, 6.63], [-1.82, 9.42, 8.06], [-7.26, -4.2, 9.5], [-7.26, 4.19, 12.51], [0.0, 0.0, 13.94], [-7.26, -4.19, 15.38], [-7.26, 4.19, 18.39], [0.0, 0.0, 19.83], [-7.26, -4.19, 21.26], [-7.26, 4.24, 24.3], [-7.24, -6.23, 25.75], [-7.28, -4.13, 27.14], [-7.26, -2.1, 6.63], [-1.82, 3.13, 8.06], [-1.82, 5.23, 9.5], [-7.26, -2.1, 12.51], [-1.81, 3.14, 13.94], [-1.81, 5.24, 15.38], [-7.26, -2.1, 18.39], [-1.81, 3.14, 19.83], [-1.81, 5.24, 21.26], [-7.22, -2.04, 24.24], [-1.77, 3.2, 25.64], [-1.82, 5.29, 27.07], [-1.82, 7.33, 6.63], [-3.64, 6.27, 8.06], [-1.82, -1.06, 9.5], [-1.81, 7.33, 12.51], [-3.63, 6.29, 13.94], [-1.81, -1.05, 15.38], [-1.81, 7.33, 18.39], [-3.63, 6.29, 19.83], [-1.81, -1.05, 21.26], [-1.84, 7.42, 24.24], [-3.64, 6.29, 25.64], [-1.82, -1.06, 27.16], [-2.73, 2.72, 45.2], [-1.12, 2.21, 45.03], [-3.98, 1.59, 45.03], [-2.18, -0.34, 45.03], [-0.91, 0.63, 44.17], [-4.54, 4.82, 43.9], [-7.04, -4.69, 42.9], [-2.45, 8.59, 42.9], [-2.32, 1.12, 42.9], [-2.73, 2.72, 42.03], [-0.91, 0.63, 41.57], [-3.84, 1.76, 40.73], [-3.0, 4.16, 40.73], [-1.34, 2.24, 40.73], [-3.64, 0.1, 39.91], [-2.73, 2.72, 39.41], [-2.53, 1.07, 38.58], [-4.26, 3.38, 38.58], [-2.3, 8.44, 38.58], [-0.91, 0.63, 37.76], [-7.26, -3.04, 37.26], [-2.02, -0.33, 36.43], [-1.19, 2.07, 36.43], [-8.6, 3.29, 36.43], [-2.73, 2.72, 35.61], [-0.91, 0.63, 35.11], [-1.62, 3.69, 34.29], [-2.45, 1.28, 34.28], [-4.12, 3.2, 34.29], [-3.63, 0.1, 33.45], [-2.74, 2.72, 32.97], [-1.14, 2.28, 32.13], [-3.93, 1.56, 32.12], [-2.23, -0.37, 32.12], [-0.93, 0.63, 31.11], [-7.3, -3.04, 30.83], [-7.06, -4.63, 30.02], [-2.38, 8.57, 30.01], [-2.38, 1.07, 29.98], [-2.76, 2.7, 29.66], [-7.27, 4.3, 45.2], [-5.66, 3.78, 45.03], [-8.52, 3.16, 45.03], [-6.72, 1.23, 45.03], [-5.45, 2.2, 44.17], [-7.27, -3.04, 43.9], [-4.32, 3.17, 42.9], [-5.17, 0.73, 42.9], [-6.86, 2.69, 42.9], [-7.26, 4.3, 42.03], [-5.45, 2.2, 41.57], [-8.37, 3.33, 40.73], [-5.73, -3.69, 40.73], [-5.88, 3.81, 40.73], [-8.17, 1.68, 39.91], [-7.27, 4.3, 39.41], [-7.06, 2.64, 38.58], [-6.99, -4.48, 38.58], [-5.02, 0.58, 38.58], [-5.45, 2.2, 37.76], [-4.54, 4.82, 37.26], [-6.56, 1.24, 36.43], [-5.73, 3.64, 36.43], [-4.06, 1.72, 36.43], [-7.26, 4.3, 35.61], [-5.45, 2.2, 35.11], [-6.16, 5.26, 34.29], [-6.99, 2.85, 34.28], [-6.84, -4.66, 34.29], [-8.16, 1.65, 33.44], [-7.26, 4.3, 33.06], [-5.73, 3.85, 32.08], [-8.41, 3.19, 32.08], [-6.77, 1.18, 32.13], [-5.45, 2.18, 31.1], [-4.52, 4.85, 30.83], [-4.33, 3.25, 30.0], [-5.1, 0.71, 29.97], [-6.9, 2.65, 30.02], [-7.26, 4.3, 30.38], [-6.36, -0.42, 45.2], [-4.75, -0.93, 45.03], [-7.61, -1.56, 45.03], [-5.81, -3.48, 45.03], [-4.54, -2.51, 44.17], [-8.17, 1.68, 43.9], [-3.41, -1.54, 42.9], [-6.08, 5.45, 42.9], [-5.95, -2.02, 42.9], [-6.36, -0.42, 42.03], [-4.54, -2.52, 41.57], [-7.47, -1.38, 40.73], [-6.63, 1.02, 40.73], [-4.97, -0.9, 40.73], [-7.26, -3.04, 39.91], [-6.36, -0.42, 39.41], [-6.16, -2.08, 38.58], [-7.89, 0.23, 38.58], [-5.93, 5.3, 38.58], [-4.54, -2.52, 37.76], [-3.63, 0.1, 37.26], [-5.65, -3.48, 36.43], [-4.82, -1.07, 36.43], [-4.97, 6.43, 36.43], [-6.36, -0.42, 35.61], [-4.54, -2.52, 35.11], [-5.25, 0.54, 34.29], [-6.08, -1.86, 34.28], [-7.74, 0.06, 34.29], [-7.29, -3.04, 33.44], [-6.35, -0.43, 32.97], [-4.75, -0.88, 32.12], [-7.55, -1.6, 32.12], [-5.83, -3.59, 32.08], [-4.53, -2.5, 31.11], [-3.63, 0.1, 30.86], [-3.43, -1.47, 29.98], [-6.02, 5.44, 30.02], [-6.01, -2.08, 30.01], [-6.32, -0.44, 29.66], [-3.64, 7.44, 45.2], [-2.03, 6.93, 45.03], [-4.89, 6.3, 45.03], [-3.09, 4.37, 45.03], [-1.82, 5.34, 44.17], [-3.64, 0.1, 43.9], [-7.95, 0.03, 42.9], [-1.54, 3.88, 42.9], [-3.23, 5.84, 42.9], [-3.63, 7.44, 42.03], [-1.82, 5.34, 41.57], [-4.74, 6.48, 40.73], [-2.1, -0.55, 40.73], [-2.25, 6.96, 40.73], [-4.54, 4.82, 39.91], [-3.64, 7.44, 39.41], [-3.43, 5.78, 38.58], [-3.36, -1.34, 38.58], [-1.39, 3.73, 38.58], [-1.82, 5.34, 37.76], [-8.17, 1.68, 37.26], [-2.93, 4.38, 36.43], [-2.1, 6.78, 36.43], [-7.69, -1.42, 36.43], [-3.64, 7.44, 35.61], [-1.82, 5.34, 35.11], [-2.53, 8.4, 34.29], [-3.36, 6.0, 34.28], [-3.21, -1.51, 34.29], [-4.53, 4.84, 33.44], [-3.63, 7.45, 32.97], [-2.02, 6.99, 32.12], [-4.82, 6.28, 32.13], [-3.15, 4.35, 32.12], [-1.82, 5.34, 31.09], [-8.16, 1.64, 30.83], [-7.93, 0.07, 29.95], [-1.52, 3.84, 29.96], [-3.27, 5.83, 29.95], [-3.64, 7.48, 29.65]], "largest_force_eV_per_A": 0.077}, "notes_on_the_results": {"warnings": ["The joined cell has rearranged, moving an atom of Al in Al₂O₃ by 1.2 Å, and another search could end elsewhere."]}, "run_times": ["structure search with the learned potential PET-MAD and D3 (244 atoms): 644 s on 16 vCPUs (AMD EPYC).", "r²SCAN+rVV10 potentials and edges of a bulk crystal in our DFT code, 2 runs (3 to 10 atoms): 5 to 8 s each on 16 vCPUs (AMD EPYC).", "HSE06 band edges of a bulk crystal in our DFT code, 2 runs (3 to 10 atoms): 8 to 20 s each on 16 vCPUs (AMD EPYC, Intel Xeon).", "r²SCAN+rVV10 relaxation of a slab in our DFT code, 3 runs (84 to 244 atoms): 29 to 731 s each on 16 vCPUs (AMD EPYC).", "r²SCAN+rVV10 single point of a slab in our DFT code (244 atoms): 302 s on 60 vCPUs (Intel Xeon).", "r²SCAN+rVV10 single point of a slab in our DFT code, 2 runs (84 to 160 atoms): 167 to 191 s each on 16 vCPUs (AMD EPYC, Intel Xeon)."]}